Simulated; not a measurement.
{"series": "Wet etching by water, helped by acetic acid, with 3 further water molecules: Si(OH)₃ bound to another Si through O", "what_changes": "the group that leaves", "about": "These values are gathered from the members' own records, and the series may have further members that aren't given here. A pair of members is compared in the methods that have both. The methods disagree on it if two put it in opposite orders, each by more than any stated margin, and it's otherwise too close to tell if one is within that margin. Signs are counted likewise. A percentage is null where the mean size is within the margin. Agreement between methods doesn't show that they're right.", "quantities": [{"quantity": "the free-energy barrier at 25 °C, in kJ/mol, as the largest rise from the separate reactants, their complex or an intermediate", "methods_and_checks": ["Each cluster is a free molecule, whose name gives the bond that breaks after a dash, or as atoms 1 and 2 of its SMILES, and one step's rate isn't a film's etch rate. The functionals' values are def2-TZVPD single points by PySCF 2.15.1, in SMD water unless another continuum is named, on B3LYP-D4's structures, which a learned potential proposed, and with B3LYP-D4's vibrations. Any CCSD(T) is Psi4 1.11's DLPNO, with MP2's correction to the basis limit and ωB97M-V's solvation. The separate reactants are the cluster alone, and the etchant with its waters, each at 1 mol/L but for water, which is pure. Every method's barrier is along the path whose top is the lowest found by ωB97M-V, though it may start from a minimum beside that path, and every method's highest free energy is on that same path, which needn't be the lowest by the other methods. These calculations missed their check against measurements. ωB97M-V's barriers are 13 kJ/mol (17%) off on average for molecules in water, and order 49 of 53 clearly different pairs rightly, but its differences are about as far off as the measured ones are large. Against films' etch rates it's 27 kJ/mol (30%) off for Si, Ge and their compounds, and 44 (54%) too low for metals' oxides. It orders only 24 of 35 clear pairs of films rightly, and wrongly makes nitride faster than silica in dilute HF, and Ge slower than Si in H₂O₂.", "Water's own path also runs in such a bath, so a barrier above water's doesn't mean that this etchant slows the step."], "members": [{"member": "Si(OH)₃–OSiH₃", "note": "Associative.", "ωB97M-V": 84.5, "PBE0-D3(BJ)": 81.9, "r²SCAN-D4": 75.8, "LC-ωPBE-D3(BJ)": 85.7, "ωB97M-V in C-PCM": 90.3}, {"member": "Si(OH)₃–OSi(OH)₃", "note": "Associative.", "ωB97M-V": 90.8, "PBE0-D3(BJ)": 83.1, "r²SCAN-D4": 72.6, "LC-ωPBE-D3(BJ)": 89.5, "ωB97M-V in C-PCM": 92.7}], "agreement": {"margin": 4.0, "all methods": {"on_each_member's_sign": {"agree": 2, "disagree": 0}, "on_each_pair's_order": {"agree": 0, "disagree": 0, "too_close_to_tell": 1}}, "PBE0-D3(BJ) against ωB97M-V": {"on_each_member's_sign": {"agree": 2, "disagree": 0}, "on_each_pair's_order": {"agree": 0, "disagree": 0, "too_close_to_tell": 1}, "mean_difference": -5.15, "mean_absolute_difference_as_percent_of_the_mean_size": 5.9, "mean_absolute_difference_in_changes_between_members_as_percent_of_their_mean_size": 81.0}, "r²SCAN-D4 against ωB97M-V": {"on_each_member's_sign": {"agree": 2, "disagree": 0}, "on_each_pair's_order": {"agree": 0, "disagree": 0, "too_close_to_tell": 1}, "mean_difference": -13.5, "mean_absolute_difference_as_percent_of_the_mean_size": 15.3, "mean_absolute_difference_in_changes_between_members_as_percent_of_their_mean_size": 150.8}, "LC-ωPBE-D3(BJ) against ωB97M-V": {"on_each_member's_sign": {"agree": 2, "disagree": 0}, "on_each_pair's_order": {"agree": 0, "disagree": 0, "too_close_to_tell": 1}, "mean_difference": -0.05, "mean_absolute_difference_as_percent_of_the_mean_size": 1.4, "mean_absolute_difference_in_changes_between_members_as_percent_of_their_mean_size": 39.7}, "ωB97M-V in C-PCM against ωB97M-V": {"on_each_member's_sign": {"agree": 2, "disagree": 0}, "on_each_pair's_order": {"agree": 0, "disagree": 0, "too_close_to_tell": 1}, "mean_difference": 3.85, "mean_absolute_difference_as_percent_of_the_mean_size": 4.4, "mean_absolute_difference_in_changes_between_members_as_percent_of_their_mean_size": 61.9}}}, {"quantity": "the path's highest free energy above the separate reactants at 25 °C, in kJ/mol", "methods_and_checks": ["Each cluster is a free molecule, whose name gives the bond that breaks after a dash, or as atoms 1 and 2 of its SMILES, and one step's rate isn't a film's etch rate. The functionals' values are def2-TZVPD single points by PySCF 2.15.1, in SMD water unless another continuum is named, on B3LYP-D4's structures, which a learned potential proposed, and with B3LYP-D4's vibrations. Any CCSD(T) is Psi4 1.11's DLPNO, with MP2's correction to the basis limit and ωB97M-V's solvation. The separate reactants are the cluster alone, and the etchant with its waters, each at 1 mol/L but for water, which is pure. Every method's barrier is along the path whose top is the lowest found by ωB97M-V, though it may start from a minimum beside that path, and every method's highest free energy is on that same path, which needn't be the lowest by the other methods. These calculations missed their check against measurements. ωB97M-V's barriers are 13 kJ/mol (17%) off on average for molecules in water, and order 49 of 53 clearly different pairs rightly, but its differences are about as far off as the measured ones are large. Against films' etch rates it's 27 kJ/mol (30%) off for Si, Ge and their compounds, and 44 (54%) too low for metals' oxides. It orders only 24 of 35 clear pairs of films rightly, and wrongly makes nitride faster than silica in dilute HF, and Ge slower than Si in H₂O₂.", "Water's own path also runs in such a bath, so a barrier above water's doesn't mean that this etchant slows the step."], "members": [{"member": "Si(OH)₃–OSiH₃", "ωB97M-V": 84.5, "PBE0-D3(BJ)": 81.9, "r²SCAN-D4": 75.8, "LC-ωPBE-D3(BJ)": 85.7, "ωB97M-V in C-PCM": 90.3}, {"member": "Si(OH)₃–OSi(OH)₃", "ωB97M-V": 90.8, "PBE0-D3(BJ)": 83.1, "r²SCAN-D4": 71.7, "LC-ωPBE-D3(BJ)": 89.5, "ωB97M-V in C-PCM": 92.7}], "agreement": {"margin": 4.0, "all methods": {"on_each_member's_sign": {"agree": 2, "disagree": 0}, "on_each_pair's_order": {"agree": 0, "disagree": 1}}, "PBE0-D3(BJ) against ωB97M-V": {"on_each_member's_sign": {"agree": 2, "disagree": 0}, "on_each_pair's_order": {"agree": 0, "disagree": 0, "too_close_to_tell": 1}, "mean_difference": -5.15, "mean_absolute_difference_as_percent_of_the_mean_size": 5.9, "mean_absolute_difference_in_changes_between_members_as_percent_of_their_mean_size": 81.0}, "r²SCAN-D4 against ωB97M-V": {"on_each_member's_sign": {"agree": 2, "disagree": 0}, "on_each_pair's_order": {"agree": 0, "disagree": 1}, "mean_difference": -13.9, "mean_absolute_difference_as_percent_of_the_mean_size": 15.9, "mean_absolute_difference_in_changes_between_members_as_percent_of_their_mean_size": 165.1}, "LC-ωPBE-D3(BJ) against ωB97M-V": {"on_each_member's_sign": {"agree": 2, "disagree": 0}, "on_each_pair's_order": {"agree": 0, "disagree": 0, "too_close_to_tell": 1}, "mean_difference": -0.05, "mean_absolute_difference_as_percent_of_the_mean_size": 1.4, "mean_absolute_difference_in_changes_between_members_as_percent_of_their_mean_size": 39.7}, "ωB97M-V in C-PCM against ωB97M-V": {"on_each_member's_sign": {"agree": 2, "disagree": 0}, "on_each_pair's_order": {"agree": 0, "disagree": 0, "too_close_to_tell": 1}, "mean_difference": 3.85, "mean_absolute_difference_as_percent_of_the_mean_size": 4.4, "mean_absolute_difference_in_changes_between_members_as_percent_of_their_mean_size": 61.9}}}]}